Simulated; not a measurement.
{"series": "Core-level shifts of the host's atoms around a guest on a site of Ga next to Cd on a site of Ga in wurtzite GaN", "what_changes": "the guest and the charge, and with them at times the shape or the kind of site", "about": "These values are gathered from the members' own records, and the series may have further members that aren't given here. A pair of members is compared in the methods that have both. The methods disagree on it if two put it in opposite orders, each by more than any stated margin, and it's otherwise too close to tell if one is within that margin. Signs are counted likewise. A percentage is null where the mean size is within the margin. Agreement between methods doesn't show that they're right.", "quantities": [{"quantity": "the N 1s shift of any N that is bonded to H, or else of the defect's own N, or else of the one whose bonds it changes most, or if our count of bonds finds none, of the one within 5.5 Å that has the largest initial-state shift, against its own site in the perfect crystal (or, if it's on none, the mean of the sites), in eV", "methods_and_checks": ["Each is a ΔSCF shift in VASP, with a whole core hole, on r²SCAN's structure in a cell of 156 sites, and is positive for a higher binding energy. A small v is a vacancy. This method missed its lab check: r²SCAN's shifts of hosts' atoms were a mean 56% off those measured for the same bonds at surfaces, at interfaces and in films, mostly too large at charged defects and too small at neutral ones, and its shifts of guests were 89% off. That of Si–H in silicon had the wrong sign, and no metal's line was checked."], "members": [{"member": "Al_Ga–Cd_Ga(-1)", "note": "The N is on or near a site of its own, 1.8 Å from the nearest part of the defect, and has 1 Al at 1.84 Å, 2 Ga at 1.90 to 1.91 Å and 1 Cd at 2.19 Å.", "r²SCAN": -1.14, "HSE06": -1.15, "PBEsol": -1.1}, {"member": "B_Ga–Cd_Ga(-1)", "note": "The N is on or near a site of its own, 1.6 Å from the nearest part of the defect, and has 1 B at 1.57 Å, 2 Ga at 1.95 to 1.96 Å and 1 Cd at 2.21 Å.", "r²SCAN": -0.76, "HSE06": -0.77, "PBEsol": -0.72}], "agreement": {"margin": 0.1, "all methods": {"on_each_member's_sign": {"agree": 2, "disagree": 0}, "on_each_pair's_order": {"agree": 1, "disagree": 0}}, "HSE06 against r²SCAN": {"on_each_member's_sign": {"agree": 2, "disagree": 0}, "on_each_pair's_order": {"agree": 1, "disagree": 0}, "mean_difference": -0.01, "mean_absolute_difference_as_percent_of_the_mean_size": 1.1, "mean_absolute_difference_in_changes_between_members_as_percent_of_their_mean_size": 0.0}, "PBEsol against r²SCAN": {"on_each_member's_sign": {"agree": 2, "disagree": 0}, "on_each_pair's_order": {"agree": 1, "disagree": 0}, "mean_difference": 0.04, "mean_absolute_difference_as_percent_of_the_mean_size": 4.2, "mean_absolute_difference_in_changes_between_members_as_percent_of_their_mean_size": 0.0}}}]}